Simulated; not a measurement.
{"property": "segregation of a dopant, solute or vacancy to a planar fault", "host": "Cu", "host_structure": "fcc", "fault": "top of the slip by 1/6[1 1 -2] on (1 1 1)", "guest": "Pd on a site of Cu", "series": ["Guests on sites of Cu at the top of the slip by 1/6[1 1 -2] on (1 1 1) in fcc Cu"], "definition": "A segregation energy is that of the cell with the guest at a site, less that with it at the reference, 11.4 Å from the fault's middle. A negative one means that the fault binds the guest. The crystal has slipped by 0.53 of the vector, where its energy is highest, so a negative one lowers the barrier to slip.", "method": "r²SCAN, with plane waves and PAW, in a fixed periodic cell of 132 sites, in which the faults lie 23 Å apart and the guest 8.8 Å from its images. The learned potential PET-MAD, which knows no charge, relaxed 15 starts, with the guest or its neighbours pushed off each site. r²SCAN relaxed every atom, from each ideal site, keeping each start's symmetry, with each atomic plane's centre held sideways. The plane waves faded out smoothly about a cutoff of 450 eV, with Gaussian smearing of 0.2 eV, and energies are taken to zero width. It was relaxed on 4×4×1 k-points, and its energy is on 7×7×2. The DFT code's search for lower electronic states ran on each final structure, on the coarser mesh, and included magnetic ones. PBEsol and RPBE repeated the main sites as single points on r²SCAN's structures, at 360 and 360 eV. The structures were scaled by 0.997 for PBEsol and 1.027 for RPBE, which brings the pure host to that functional's own volume. There is no spin–orbit coupling, and no vibration or temperature. Neighbours are listed out to 3.08 Å, or to 1.22 times the nearest one's distance if that is more.", "known_errors": "These segregation energies haven't been checked against measurements. Wider or longer cells, or denser k-meshes, moved the energies of ten substitutional solutes in nonmagnetic elemental metals by 0.005 eV (5%) on average, and at most by 0.02. Larger cells weren't tried in compounds. A search with three times the starts and no symmetry changed one of 13 cases drawn at random, none of them an interstitial, by over 0.01 eV. That was Ni in TiN, by 0.06, which can leave its site in several directions. A metal's expansion is an estimate, corrected by the finer mesh's stress and a guessed stiffness, and can differ by 0.05 Å from its relaxed structure's.", "segregation_energy_on_the_site_nearest_the_fault's_middle_eV": {"r2SCAN": -0.034, "PBEsol": -0.03, "RPBE": -0.023}, "agreement": "The methods agree on the sign. They span 0.011, or 38% of their mean size.", "sites": [{"height_ang": -1.06, "segregation_energy_eV": {"r2SCAN": -0.034, "PBEsol": -0.03, "RPBE": -0.023}, "r2SCAN": {"without_the_guest": {"neighbours_ang": "2 Cu at 2.471, 9 Cu at 2.529, 1 Cu at 3.018, 1 Cu at 3.081", "bader_charge_e": 0.0}, "neighbours_ang": "2 Cu at 2.524, 2 Cu at 2.559, 4 Cu at 2.577, 3 Cu at 2.590, 1 Cu at 2.989, 1 Cu at 3.050", "move_off_the_site_ang": 0.03, "bader_charge_e": -0.41, "segregation_on_the_coarser_mesh_eV": -0.035}}, {"height_ang": -3.13, "segregation_energy_eV": {"r2SCAN": -0.002, "PBEsol": -0.001, "RPBE": 0.0}, "r2SCAN": {"without_the_guest": {"neighbours_ang": "12 Cu at 2.529", "bader_charge_e": 0.0}, "neighbours_ang": "6 Cu at 2.566, 6 Cu at 2.577", "move_off_the_site_ang": 0.0, "bader_charge_e": -0.41, "segregation_on_the_coarser_mesh_eV": 0.001}}, {"height_ang": -5.19, "segregation_energy_eV": {"r2SCAN": -0.004}, "r2SCAN": {"without_the_guest": {"neighbours_ang": "12 Cu at 2.528", "bader_charge_e": 0.0}, "neighbours_ang": "6 Cu at 2.567, 6 Cu at 2.575", "move_off_the_site_ang": 0.0, "bader_charge_e": -0.41, "segregation_on_the_coarser_mesh_eV": 0.002}}, {"height_ang": -9.32, "segregation_energy_eV": {"r2SCAN": -0.001}, "r2SCAN": {"without_the_guest": {"neighbours_ang": "12 Cu at 2.528", "bader_charge_e": 0.0}, "neighbours_ang": "6 Cu at 2.567, 6 Cu at 2.575", "move_off_the_site_ang": 0.0, "bader_charge_e": -0.41, "segregation_on_the_coarser_mesh_eV": -0.001}}, {"height_ang": -11.39, "role": "the reference", "stands_at_eV": 0.0, "r2SCAN": {"without_the_guest": {"neighbours_ang": "12 Cu at 2.528", "bader_charge_e": 0.0}, "neighbours_ang": "6 Cu at 2.567, 6 Cu at 2.575", "move_off_the_site_ang": 0.0, "bader_charge_e": -0.41}}], "change_in_the_fault's_energy_for_each_percent_of_those_sites_mJ_per_m2": {"about": "It's an estimate for dilute guests spread at random, with no segregation. One part sums the energies on the 6 atomic planes of Cu nearest the fault, and is uncertain by about 0.9, from the reference alone. The other is from the fault's own stress, as each per cent changes the lattice by +0.118%, taken as alike along all axes.", "r2SCAN": -1.3, "its_parts": {"from_the_sites": -2.3, "from_the_lattice": 1.0}}, "relaxation_volume_at_the_reference_from_the_cell's_pressure_r2SCAN_ang3": 4.1, "clean_fault_r2SCAN": {"energy_mJ_per_m2": 187, "expansion_along_the_normal_ang": 0.06, "volume_for_each_site_ang3": 11.46}, "perfect_crystal_r2SCAN": {"space_group": "Fm-3m (225)", "unstrained_cell_to_which_the_indices_refer": {"a_ang": 3.576, "b_ang": 3.576, "c_ang": 3.576, "alpha": 90.0, "beta": 90.0, "gamma": 90.0}, "bulk_modulus_at_fixed_shape_and_sites_GPa": 162}, "structures_r2SCAN": {"about": "The atoms are those nearest the guest, in Å from it, with z along the fault's normal.", "cell_ang": [[7.585, -4.379, 0.0], [0.0, 8.759, 0.0], [-0.594, -0.343, 22.775]], "at_a_height_of_-1.06_ang": ["Pd 0.000 0.000 0.000", "Cu -0.610 1.142 2.167", "Cu 0.684 -1.099 2.167", "Cu 1.285 -2.213 -0.012", "Cu -1.274 2.219 -0.012", "Cu -1.296 -2.226 -0.032", "Cu -2.576 -0.009 -0.032", "Cu 1.292 2.230 -0.036", "Cu 2.577 0.004 -0.036", "Cu -1.280 -0.739 -2.126", "Cu 0.002 1.480 -2.125", "Cu 1.283 -0.738 -2.125", "Cu -1.849 -1.068 2.091", "Cu 1.926 1.112 2.087", "Cu 0.002 -2.911 -2.091", "Cu -2.520 1.457 -2.091", "Cu 2.525 1.458 -2.103", "Cu -0.588 -3.262 2.101", "Cu -3.119 1.121 2.101", "Cu 3.198 -1.073 2.101", "Cu 0.670 3.306 2.101", "Cu -0.597 -0.345 4.184", "Cu -1.863 3.319 2.111", "Cu 1.943 -3.273 2.111", "Cu 0.003 -4.374 -0.026", "Cu -3.786 2.190 -0.026", "Cu 3.789 2.187 -0.032", "Cu -1.260 3.655 -2.097", "Cu 2.535 -2.919 -2.097", "Cu 3.802 -0.735 -2.104"], "at_the_reference": ["Pd 0.000 0.000 0.000", "Cu 1.283 2.223 0.000", "Cu 2.567 0.000 0.000", "Cu -1.283 -2.223 0.000", "Cu 1.283 -2.223 0.000", "Cu -2.567 0.000 0.000", "Cu -1.283 2.223 0.000", "Cu -1.285 -0.742 -2.105", "Cu -1.285 0.742 2.105", "Cu 0.000 1.483 -2.105", "Cu 0.000 -1.483 2.105", "Cu 1.285 -0.742 -2.105", "Cu 1.285 0.742 2.105", "Cu -2.526 -1.458 2.070", "Cu 2.526 1.458 -2.070", "Cu 2.526 -1.458 2.070", "Cu 0.000 -2.916 -2.070", "Cu 0.000 2.916 2.070", "Cu -2.526 1.458 -2.070", "Cu 3.793 2.190 0.000", "Cu 0.000 4.379 0.000", "Cu 3.793 -2.190 0.000", "Cu 3.799 -0.733 -2.074", "Cu -2.535 2.923 2.074", "Cu -1.264 3.657 -2.074", "Cu -1.264 -3.657 2.074", "Cu 1.264 3.657 -2.074", "Cu 1.264 -3.657 2.074", "Cu 2.535 -2.923 -2.074", "Cu -3.799 0.733 2.074"]}, "run_times": ["r²SCAN relaxation of the perfect crystal, in the DFT code (1 atoms): 12 s on 8 vCPUs (AMD EPYC).", "r²SCAN single points of the perfect crystal, in the DFT code (11 atoms): 170 s on 8 vCPUs (AMD EPYC).", "r²SCAN relaxations and single points along a slip, in the DFT code, 2 runs (11 atoms): 108 to 1,056 s each on 16 vCPUs (AMD EPYC).", "a search of a guest's sites and forms on the learned potential PET-MAD (132 atoms): 44 s on 16 vCPUs (Intel Xeon).", "r²SCAN runs of the wide cell without a guest, in the DFT code, 2 runs (132 atoms): 97 to 477 s each on 16 vCPUs (AMD EPYC).", "r²SCAN relaxation and single point of a guest at one site, in the DFT code, 5 runs (132 atoms): 883 to 1,254 s each on 16 vCPUs (AMD EPYC).", "PBEsol search for the perfect crystal's volume, in the DFT code (1 atoms): 4 s on 8 vCPUs (AMD EPYC).", "PBEsol single points on r²SCAN's structures, in the DFT code, 3 runs (132 atoms): 350 to 437 s each on 16 vCPUs (AMD EPYC).", "RPBE search for the perfect crystal's volume, in the DFT code (1 atoms): 6 s on 8 vCPUs (AMD EPYC).", "RPBE single points on r²SCAN's structures, in the DFT code, 3 runs (132 atoms): 392 to 497 s each on 16 vCPUs (AMD EPYC)."]}